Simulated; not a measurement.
{"formula": "Ba9SrTi10O30", "space_group": "P4", "property": "permittivity and refractive index", "units": {}, "notes": ["The real crystal has Ba and Sr at random. This is an ordered model of it, in a supercell of ten formula units.", "A method without structure_from relaxed the crystal itself. Its time sums all of its runs on this crystal, with any search of magnetic orders. A method with structure_from starts from that ground state, whose runs its time leaves out, and so does one with relaxed_again_from, which then relaxes the crystal by its own method. Runs on elements and free atoms, which many crystals share, are mostly left out too. Machines differ, so like runs' times can differ severalfold. K-points are counted before symmetry."], "notes_on_several_methods": [{"methods": "all", "note": "The smaller cell's bands and phonon branches are folded into this one's zone, so a gap may be direct, or a state or mode lie at Γ, only by that folding."}, {"methods": ["B3LYP", "HSE06", "HSE06+D3", "HSEsol", "PBE0", "r²SCAN0", "r²SCANh"], "note": "The force constants come from a coarser k-mesh than usual, and are corrected by the change that r²SCAN shows between the two."}], "caution": "Some of these results are doubtful; see the notes after them.", "calculated": {"the local density approximation": [{"method": "LDA", "program": "dft", "structure_from": "LDA", "calculation": "the dielectric response", "qualified_as": {"refractive index": "of the electrons alone, at long wavelengths", "birefringence": "of the electrons alone, at long wavelengths; in size"}, "caution": "Some of these results are doubtful; see the notes after them.", "values": {"electronic permittivity": 6.38, "refractive index": 2.53, "birefringence": 0.0921}, "details": {"electronic permittivity": "a mean over directions, with 6.53 along a and 6.07 along c of the calculated P4 cell", "refractive index": "a mean over directions, with 2.56 along a and 2.46 along c of the calculated P4 cell"}, "vCPU_hours": 27, "longest_run": "LDA DFPT Γ-point phonons, permittivity and Born charges with their ground state (50 atoms, 36 k-points, 6×6×6 k-mesh for the field's response in a reduced basis): 1.7 h on 16 vCPUs (AMD EPYC)", "notes_on_the_results": {"notes": ["A vibration at Γ is imaginary, at 90i cm⁻¹, so in LDA the crystal would distort, unless zero-point motion or heat holds it."]}}], "GGAs": [{"method": "BLYP", "program": "dft", "structure_from": "BLYP", "calculation": "the dielectric response", "qualified_as": {"refractive index": "of the electrons alone, at long wavelengths", "birefringence": "of the electrons alone, at long wavelengths; in size"}, "caution": "Some of these results are doubtful; see the notes after them.", "values": {"electronic permittivity": 5.18, "refractive index": 2.28, "birefringence": 0.236}, "details": {"electronic permittivity": "a mean over directions, with 5.53 along a and 4.47 along c of the calculated P4 cell", "refractive index": "a mean over directions, with 2.35 along a and 2.12 along c of the calculated P4 cell"}, "vCPU_hours": 15, "longest_run": "BLYP DFPT Γ-point phonons, permittivity and Born charges with their ground state (50 atoms, 3×3×3 k-mesh, 4×4×4 k-mesh for the field's response in a reduced basis): 55 min on 16 vCPUs (AMD EPYC)", "notes_on_the_results": {"notes": ["Its relaxation moved far from the starting structure, so its bonding may differ from the real crystal's.", "The static permittivity is too unsure to count as a result. A polar vibration, at 16i cm⁻¹, is too near zero to tell whether the crystal would distort, since for such a vibration a real frequency under 23 cm⁻¹ can't be told from an imaginary one."]}}, {"method": "PBE", "program": "dft", "structure_from": "PBE", "calculation": "the dielectric response", "qualified_as": {"refractive index": "of the electrons alone, at long wavelengths", "birefringence": "of the electrons alone, at long wavelengths; in size"}, "caution": "Some of these results are doubtful; see the notes after them.", "values": {"electronic permittivity": 5.82, "refractive index": 2.41, "birefringence": 0.204}, "details": {"electronic permittivity": "a mean over directions, with 6.14 along a and 5.17 along c of the calculated P4 cell", "refractive index": "a mean over directions, with 2.48 along a and 2.27 along c of the calculated P4 cell"}, "vCPU_hours": 31, "longest_run": "PBE DFPT Γ-point phonons, permittivity and Born charges with their ground state (50 atoms, 36 k-points, 4×4×4 k-mesh for the field's response in a reduced basis): 2.0 h on 16 vCPUs (AMD EPYC)", "notes_on_the_results": {"notes": ["A vibration at Γ is imaginary, at 121i cm⁻¹, so in PBE the crystal would distort, unless zero-point motion or heat holds it.", "Other imaginary ones lie at 105i cm⁻¹."]}}, {"method": "PBEsol", "program": "dft", "structure_from": "PBEsol", "calculation": "the dielectric response", "qualified_as": {"refractive index": "of the electrons alone, at long wavelengths", "birefringence": "of the electrons alone, at long wavelengths; in size"}, "caution": "Some of these results are doubtful; see the notes after them.", "values": {"electronic permittivity": 6.21, "refractive index": 2.49, "birefringence": 0.136}, "details": {"electronic permittivity": "a mean over directions, with 6.43 along a and 5.76 along c of the calculated P4 cell", "refractive index": "a mean over directions, with 2.54 along a and 2.4 along c of the calculated P4 cell"}, "vCPU_hours": 36, "longest_run": "PBEsol DFPT Γ-point phonons, permittivity and Born charges with their ground state (50 atoms, 36 k-points, 4×4×4 k-mesh for the field's response in a reduced basis): 2.3 h on 16 vCPUs (AMD EPYC)", "notes_on_the_results": {"notes": ["A vibration at Γ is imaginary, at 105i cm⁻¹, so in PBEsol the crystal would distort, unless zero-point motion or heat holds it.", "Other imaginary ones lie at 63i cm⁻¹."]}}, {"method": "revPBE", "program": "dft", "structure_from": "revPBE", "calculation": "the dielectric response", "qualified_as": {"refractive index": "of the electrons alone, at long wavelengths", "birefringence": "of the electrons alone, at long wavelengths; in size"}, "caution": "Some of these results are doubtful; see the notes after them.", "values": {"electronic permittivity": 5.53, "refractive index": 2.35, "birefringence": 0.231}, "details": {"electronic permittivity": "a mean over directions, with 5.89 along a and 4.82 along c of the calculated P4 cell", "refractive index": "a mean over directions, with 2.43 along a and 2.2 along c of the calculated P4 cell"}, "vCPU_hours": 16, "longest_run": "revPBE DFPT Γ-point phonons, permittivity and Born charges with their ground state (50 atoms, 3×3×3 k-mesh, 4×4×4 k-mesh for the field's response in a reduced basis): 61 min on 16 vCPUs (AMD EPYC)", "notes_on_the_results": {"notes": ["A vibration at Γ is imaginary, at 111i cm⁻¹, so in revPBE the crystal would distort, unless zero-point motion or heat holds it.", "Other imaginary ones lie at 103i cm⁻¹."]}}, {"method": "RPBE", "program": "dft", "structure_from": "RPBE", "calculation": "the dielectric response", "qualified_as": {"refractive index": "of the electrons alone, at long wavelengths", "birefringence": "of the electrons alone, at long wavelengths; in size"}, "caution": "Some of these results are doubtful; see the notes after them.", "values": {"electronic permittivity": 5.38, "refractive index": 2.32, "birefringence": 0.235}, "details": {"electronic permittivity": "a mean over directions, with 5.74 along a and 4.67 along c of the calculated P4 cell", "refractive index": "a mean over directions, with 2.4 along a and 2.16 along c of the calculated P4 cell"}, "vCPU_hours": 20, "longest_run": "RPBE DFPT Γ-point phonons, permittivity and Born charges with their ground state (50 atoms, 3×3×3 k-mesh, 4×4×4 k-mesh for the field's response in a reduced basis): 74 min on 16 vCPUs (AMD EPYC)", "notes_on_the_results": {"notes": ["A vibration at Γ is imaginary, at 99i cm⁻¹, so in RPBE the crystal would distort, unless zero-point motion or heat holds it.", "Other imaginary ones lie at 86i cm⁻¹."]}}], "GGAs with dispersion forces": [{"method": "PBE+D3", "program": "dft", "structure_from": "PBE+D3", "calculation": "the dielectric response", "qualified_as": {"refractive index": "of the electrons alone, at long wavelengths", "birefringence": "of the electrons alone, at long wavelengths; in size"}, "caution": "Some of these results are doubtful; see the notes after them.", "values": {"electronic permittivity": 6.05, "refractive index": 2.46, "birefringence": 0.159}, "details": {"electronic permittivity": "a mean over directions, with 6.3 along a and 5.53 along c of the calculated P4 cell", "refractive index": "a mean over directions, with 2.51 along a and 2.35 along c of the calculated P4 cell"}, "vCPU_hours": 31, "longest_run": "PBE+D3 DFPT Γ-point phonons, permittivity and Born charges with their ground state (50 atoms, 36 k-points, 4×4×4 k-mesh for the field's response in a reduced basis): 1.9 h on 16 vCPUs (AMD EPYC)", "notes_on_the_results": {"notes": ["A vibration at Γ is imaginary, at 117i cm⁻¹, so in PBE+D3 the crystal would distort, unless zero-point motion or heat holds it.", "Other imaginary ones lie at 87i cm⁻¹."]}}, {"method": "revPBE+D3", "program": "dft", "structure_from": "revPBE+D3", "calculation": "the dielectric response", "qualified_as": {"refractive index": "of the electrons alone, at long wavelengths", "birefringence": "of the electrons alone, at long wavelengths; in size"}, "caution": "Some of these results are doubtful; see the notes after them.", "values": {"electronic permittivity": 6.02, "refractive index": 2.45, "birefringence": 0.158}, "details": {"electronic permittivity": "a mean over directions, with 6.28 along a and 5.51 along c of the calculated P4 cell", "refractive index": "a mean over directions, with 2.51 along a and 2.35 along c of the calculated P4 cell"}, "vCPU_hours": 30, "longest_run": "revPBE+D3 DFPT Γ-point phonons, permittivity and Born charges with their ground state (50 atoms, 36 k-points, 4×4×4 k-mesh for the field's response in a reduced basis): 1.9 h on 16 vCPUs (AMD EPYC)", "notes_on_the_results": {"notes": ["A vibration at Γ is imaginary, at 119i cm⁻¹, so in revPBE+D3 the crystal would distort, unless zero-point motion or heat holds it.", "Other imaginary ones lie at 89i cm⁻¹."]}}], "meta-GGAs": [{"method": "r²SCAN", "program": "dft", "structure_from": "r²SCAN", "calculation": "the dielectric response", "qualified_as": {"refractive index": "of the electrons alone, at long wavelengths", "birefringence": "of the electrons alone, at long wavelengths; in size"}, "caution": "Some of these results are doubtful; see the notes after them.", "values": {"electronic permittivity": 5.47, "refractive index": 2.34, "birefringence": 0.145}, "details": {"electronic permittivity": "a mean over directions, with 5.69 along a and 5.02 along c of the calculated P4 cell", "refractive index": "a mean over directions, with 2.39 along a and 2.24 along c of the calculated P4 cell"}, "vCPU_hours": 56, "longest_run": "r²SCAN DFPT Γ-point phonons, permittivity and Born charges with their ground state (50 atoms, 36 k-points, 4×4×4 k-mesh for the field's response in a reduced basis): 3.5 h on 16 vCPUs (AMD EPYC)", "notes_on_the_results": {"notes": ["A vibration at Γ is imaginary, at 121i cm⁻¹, so in r²SCAN the crystal would distort, unless zero-point motion or heat holds it.", "Other imaginary ones lie at 96i cm⁻¹."]}}, {"method": "r²SCAN", "program": "dft", "structure_from": "r²SCAN+rVV10", "calculation": "the dielectric response", "qualified_as": {"refractive index": "of the electrons alone, at long wavelengths", "birefringence": "of the electrons alone, at long wavelengths; in size"}, "caution": "Some of these results are doubtful; see the notes after them.", "values": {"electronic permittivity": 5.58, "refractive index": 2.36, "birefringence": 0.12}, "details": {"electronic permittivity": "a mean over directions, with 5.77 along a and 5.2 along c of the calculated P4 cell", "refractive index": "a mean over directions, with 2.4 along a and 2.28 along c of the calculated P4 cell"}, "vCPU_hours": 29, "longest_run": "r²SCAN+rVV10 finite-difference Γ-point phonons with their ground state (50 atoms, 36 k-points): 1.7 h on 16 vCPUs (AMD EPYC)", "notes_on_the_results": {"notes": ["A vibration at Γ is imaginary, at 113i cm⁻¹, so in r²SCAN+rVV10 the crystal would distort, unless zero-point motion or heat holds it.", "Other imaginary ones lie at 78i cm⁻¹."]}}, {"method": "r²SCAN", "program": "dft", "structure_from": "r²SCAN+D4", "calculation": "the dielectric response", "qualified_as": {"refractive index": "of the electrons alone, at long wavelengths", "birefringence": "of the electrons alone, at long wavelengths; in size"}, "caution": "Some of these results are doubtful; see the notes after them.", "values": {"electronic permittivity": 5.51, "refractive index": 2.35, "birefringence": 0.135}, "details": {"electronic permittivity": "a mean over directions, with 5.72 along a and 5.09 along c of the calculated P4 cell", "refractive index": "a mean over directions, with 2.39 along a and 2.26 along c of the calculated P4 cell"}, "vCPU_hours": 16, "longest_run": "r²SCAN+D4 finite-difference Γ-point phonons with their ground state (50 atoms, 36 k-points): 50 min on 16 vCPUs (AMD EPYC)", "notes_on_the_results": {"notes": ["A vibration at Γ is imaginary, at 116i cm⁻¹, so in r²SCAN+D4 the crystal would distort, unless zero-point motion or heat holds it.", "Other imaginary ones lie at 87i cm⁻¹."]}}, {"method": "r²SCAN+D3", "program": "dft", "structure_from": "r²SCAN+D3", "calculation": "the dielectric response", "qualified_as": {"refractive index": "of the electrons alone, at long wavelengths", "birefringence": "of the electrons alone, at long wavelengths; in size"}, "caution": "Some of these results are doubtful; see the notes after them.", "values": {"electronic permittivity": 5.55, "refractive index": 2.36, "birefringence": 0.125}, "details": {"electronic permittivity": "a mean over directions, with 5.75 along a and 5.17 along c of the calculated P4 cell", "refractive index": "a mean over directions, with 2.4 along a and 2.27 along c of the calculated P4 cell"}, "vCPU_hours": 33, "longest_run": "r²SCAN+D3 DFPT Γ-point phonons, permittivity and Born charges with their ground state (50 atoms, 36 k-points, 4×4×4 k-mesh for the field's response in a reduced basis): 2.0 h on 16 vCPUs (AMD EPYC)", "notes_on_the_results": {"notes": ["A vibration at Γ is imaginary, at 116i cm⁻¹, so in r²SCAN+D3 the crystal would distort, unless zero-point motion or heat holds it.", "Other imaginary ones lie at 84i cm⁻¹."]}}], "hybrid functionals": [{"method": "B3LYP", "program": "dft", "structure_from": "B3LYP", "calculation": "the dielectric response", "qualified_as": {"refractive index": "of the electrons alone, at long wavelengths", "birefringence": "of the electrons alone, at long wavelengths; in size"}, "caution": "Some of these results are doubtful; see the notes after them.", "values": {"electronic permittivity": 4.72, "refractive index": 2.17, "birefringence": 0.152}, "details": {"electronic permittivity": "a mean over directions, with 4.93 along a and 4.28 along c of the calculated P4 cell", "refractive index": "a mean over directions, with 2.22 along a and 2.07 along c of the calculated P4 cell"}, "vCPU_hours": 141, "longest_run": "B3LYP DFPT Γ-point phonons with their ground state (50 atoms, 8 k-points): 2.6 h on 32 vCPUs (AMD EPYC)", "notes_on_the_results": {"notes": ["A vibration at Γ is imaginary, at 92i cm⁻¹, so in B3LYP the crystal would distort, unless zero-point motion or heat holds it.", "Other imaginary ones lie at 78i cm⁻¹."]}}, {"method": "HSE06", "program": "dft", "structure_from": "HSE06", "calculation": "the dielectric response", "qualified_as": {"refractive index": "of the electrons alone, at long wavelengths", "birefringence": "of the electrons alone, at long wavelengths; in size"}, "caution": "Some of these results are doubtful; see the notes after them.", "values": {"electronic permittivity": 4.92, "refractive index": 2.22, "birefringence": 0.111}, "details": {"electronic permittivity": "a mean over directions, with 5.09 along a and 4.6 along c of the calculated P4 cell", "refractive index": "a mean over directions, with 2.26 along a and 2.14 along c of the calculated P4 cell"}, "vCPU_hours": 152, "longest_run": "HSE06 DFPT Γ-point phonons with their ground state (50 atoms, 8 k-points): 2.7 h on 32 vCPUs (AMD EPYC)", "notes_on_the_results": {"notes": ["A vibration at Γ is imaginary, at 113i cm⁻¹, so in HSE06 the crystal would distort, unless zero-point motion or heat holds it.", "Other imaginary ones lie at 94i cm⁻¹."]}}, {"method": "HSE06+D3", "program": "dft", "structure_from": "HSE06+D3", "calculation": "the dielectric response", "qualified_as": {"refractive index": "of the electrons alone, at long wavelengths", "birefringence": "of the electrons alone, at long wavelengths; in size"}, "caution": "Some of these results are doubtful; see the notes after them.", "values": {"electronic permittivity": 5.14, "refractive index": 2.27, "birefringence": 0.0701}, "details": {"electronic permittivity": "a mean over directions, with 5.24 along a and 4.93 along c of the calculated P4 cell", "refractive index": "a mean over directions, with 2.29 along a and 2.22 along c of the calculated P4 cell"}, "vCPU_hours": 197, "longest_run": "r²SCAN DFPT Γ-point phonons with their ground state (50 atoms, 36 k-points): 4.2 h on 16 vCPUs (Intel Xeon)", "notes_on_the_results": {"notes": ["A vibration at Γ is imaginary, at 97i cm⁻¹, so in HSE06+D3 the crystal would distort, unless zero-point motion or heat holds it.", "Other imaginary ones lie at 53i cm⁻¹."]}}, {"method": "HSEsol", "program": "dft", "structure_from": "HSEsol", "calculation": "the dielectric response", "qualified_as": {"refractive index": "of the electrons alone, at long wavelengths", "birefringence": "of the electrons alone, at long wavelengths; in size"}, "caution": "Some of these results are doubtful; see the notes after them.", "values": {"electronic permittivity": 5.12, "refractive index": 2.26, "birefringence": 0.0817}, "details": {"electronic permittivity": "a mean over directions, with 5.24 along a and 4.88 along c of the calculated P4 cell", "refractive index": "a mean over directions, with 2.29 along a and 2.21 along c of the calculated P4 cell"}, "vCPU_hours": 136, "longest_run": "r²SCAN DFPT Γ-point phonons with their ground state (50 atoms, 36 k-points): 2.5 h on 16 vCPUs (AMD EPYC)", "notes_on_the_results": {"notes": ["A vibration at Γ is imaginary, at 102i cm⁻¹, so in HSEsol the crystal would distort, unless zero-point motion or heat holds it.", "Other imaginary ones lie at 66i cm⁻¹."]}}, {"method": "PBE0", "program": "dft", "structure_from": "PBE0", "calculation": "the dielectric response", "qualified_as": {"refractive index": "of the electrons alone, at long wavelengths", "birefringence": "of the electrons alone, at long wavelengths; in size"}, "caution": "Some of these results are doubtful; see the notes after them.", "values": {"electronic permittivity": 4.9, "refractive index": 2.21, "birefringence": 0.109}, "details": {"electronic permittivity": "a mean over directions, with 5.05 along a and 4.58 along c of the calculated P4 cell", "refractive index": "a mean over directions, with 2.25 along a and 2.14 along c of the calculated P4 cell"}, "vCPU_hours": 136, "longest_run": "r²SCAN DFPT Γ-point phonons with their ground state (50 atoms, 36 k-points): 2.6 h on 16 vCPUs (AMD EPYC)", "notes_on_the_results": {"notes": ["A vibration at Γ is imaginary, at 115i cm⁻¹, so in PBE0 the crystal would distort, unless zero-point motion or heat holds it.", "Other imaginary ones lie at 96i cm⁻¹."]}}, {"method": "r²SCAN0", "program": "dft", "structure_from": "r²SCAN0", "calculation": "the dielectric response", "qualified_as": {"refractive index": "of the electrons alone, at long wavelengths", "birefringence": "of the electrons alone, at long wavelengths; in size"}, "caution": "Some of these results are doubtful; see the notes after them.", "values": {"electronic permittivity": 4.74, "refractive index": 2.18, "birefringence": 0.089}, "details": {"electronic permittivity": "a mean over directions, with 4.86 along a and 4.48 along c of the calculated P4 cell", "refractive index": "a mean over directions, with 2.21 along a and 2.12 along c of the calculated P4 cell"}, "vCPU_hours": 157, "longest_run": "r²SCAN0 DFPT Γ-point phonons with their ground state (50 atoms, 8 k-points): 3.3 h on 32 vCPUs (AMD EPYC)", "notes_on_the_results": {"notes": ["A vibration at Γ is imaginary, at 112i cm⁻¹, so in r²SCAN0 the crystal would distort, unless zero-point motion or heat holds it.", "Other imaginary ones lie at 88i cm⁻¹."]}}, {"method": "r²SCANh", "program": "dft", "structure_from": "r²SCANh", "calculation": "the dielectric response", "qualified_as": {"refractive index": "of the electrons alone, at long wavelengths", "birefringence": "of the electrons alone, at long wavelengths; in size"}, "caution": "Some of these results are doubtful; see the notes after them.", "values": {"electronic permittivity": 5.12, "refractive index": 2.26, "birefringence": 0.12}, "details": {"electronic permittivity": "a mean over directions, with 5.29 along a and 4.76 along c of the calculated P4 cell", "refractive index": "a mean over directions, with 2.3 along a and 2.18 along c of the calculated P4 cell"}, "vCPU_hours": 192, "longest_run": "r²SCANh DFPT Γ-point phonons with their ground state (50 atoms, 8 k-points): 3.9 h on 32 vCPUs (Intel Xeon)", "notes_on_the_results": {"notes": ["A vibration at Γ is imaginary, at 120i cm⁻¹, so in r²SCANh the crystal would distort, unless zero-point motion or heat holds it.", "Other imaginary ones lie at 97i cm⁻¹."]}}]}, "notes_on_the_results": {"notes": ["The starting structure is a guess, made by putting Sr on some of the Ba sites of a supercell of BaTiO3, with 50 atoms in the primitive cell."], "notes_on_several_methods": [{"methods": ["LDA", "PBE", "PBEsol", "revPBE", "RPBE", "PBE+D3", "revPBE+D3", "r²SCAN", "r²SCAN+D3", "B3LYP", "HSE06", "HSE06+D3", "HSEsol", "PBE0", "r²SCAN0", "r²SCANh"], "note": "The static permittivity is too unsure to count as a result."}, {"methods": ["B3LYP", "HSE06", "HSE06+D3", "HSEsol", "PBE0", "r²SCAN0", "r²SCANh"], "note": "The field's k-mesh was a little too coarse. So the response is corrected by two thirds of the change that r²SCAN shows from that mesh to a converged one, since HSE06's electronic permittivity changed by about that share in our tests."}]}}